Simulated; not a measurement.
{"material": "Im-3m Ta(110) on F-43m CdTe(110)", "family": "metals on semiconductors and insulators", "design": {"substrate": "CdTe", "film": "Ta", "fit": 1}, "method": "One abrupt interface between two stoichiometric slabs in vacuum, at 0 K, with the film strained to the substrate. Indices are on the axes of each space group's standard setting. Each crystal was relaxed beforehand in r²SCAN+rVV10 in VASP. The learned potential PET-MAD ranked its faces and endings, and with D3 chose the arrangement, and but for magnetic metals and some other magnets set the film's thinning and inner displacements and each slab's far face, which DFT holds as they are. r²SCAN+rVV10 in our DFT code (PAW, 480 eV, dipole correction) relaxed up to 6 Å on each side of the interface, and the same atoms of each slab alone, for up to three pairs of endings. The values are those of the pair with the highest work of separation less the cost of its two cuts, which is the potential's less what the bare slabs gain in DFT. Band edges are those of the unstrained bulk crystals in HSE06, plus any spin–orbit shift from r²SCAN in VASP, lined up by the atoms' potentials in each slab's middle, and followed to the interface along any field there.", "check_against_measurements": {"summary": "The barriers were compared with published measurements on 249 pairs, whatever face was measured and with a pair's two barriers related by its measured gap, and were 0.45 eV off for electrons and 0.53 for holes (root mean square), with the largest misses on wide gaps. Their differences between two substrates under one metal beat predicting none, though for electrons only narrowly without the gaps of over 5 eV, but those between two metals on one substrate didn't: they were 0.44 eV off against 0.38, though 70% of those measured at 0.2 eV or more had the right sign. The works were compared with those of 62 pairs, mostly from liquid drops on ceramics or glass and then raised by 28% (the median by which the solid metals' calculated surface energies exceed their liquids' measured surface tensions), and were 0.76 J/m² too high on average, most of all on nitrides, SiC and diamond, and their differences were worse than predicting none (1.04 against 0.54 J/m²). The dipole is unchecked. Where two metals' barriers were calculated to differ by 0.65 eV or more, the measured difference was typically a third of that, so a ranking of metals is the calculation's, and may not hold in real contacts. The 25 electron barriers that were calculated at 0.6 eV or less, with 1.5 eV or more for holes, were 0.5 eV too low on average. About a fifth of the library was added after this comparison: most of its magnets, ordered alloys and semimetals, every crystal of over 24 atoms, and those with Pr, Nd or a noble gas. Eleven electron barriers with those metals, seven of them Cr's, were then 0.77 eV off, or 0.43 without Cr on BN, which was 2.2 eV too low. Three more were stopped unfinished.", "properties": {"electron barrier": {"bar": "missed, with an error in a change of substrate of 0.63 eV, against a bar of 0.40 and 1.31 for predicting no change", "least_change_taken_as_resolved": "0.65 eV"}, "hole barrier": {"bar": "missed, with an error in a change of substrate of 0.80 eV, against a bar of 0.40 and 1.71 for predicting no change", "least_change_taken_as_resolved": "0.8 eV"}}, "failed": {"a barrier's change between two metals on one substrate": "an error of 0.44 eV, against a bar of 0.40 and 0.38 for predicting no change", "work of separation": "an error in a change of 1.04 J/m², against a bar of 0.45 and 0.54 for predicting no change"}}, "known_limit": "Against measurements of liquid metals on crystals with a gap, this method's works of separation did worse than predicting no change. They are those of ideal, clean faces, and can be many times the measured ones, above all on diamond, SiC and nitrides. Our DFT code often warns that a k-mesh, which is shifted off Γ, lacks the crystal's symmetry. For 107 bulk crystals with that warning, the HSE06 gaps were within 0.1 eV of VASP's. Its effect on the slabs is untested.", "warnings": ["Nothing tests how far the two crystals would react in time, or whether this interface could be grown. Other faces, endings or oxygen contents can give very different values."], "caution": "Some of these results are doubtful; see the notes after them.", "substrate": {"formula": "CdTe", "space_group": "F-43m", "lattice_lengths_A": [6.527, 6.527, 6.527], "face": "(110)", "cells_in_the_ending": 1, "outer_planes_before_relaxing": "CdTe, CdTe at 2.3 Å", "on_the_relaxed_bare_face": "each element's outermost atom lies at a depth of 0.0 Å for Te and 0.8 Å for Cd", "hse06_gap_eV": 1.29, "r2scan_rvv10_gap_without_spin_orbit_coupling_eV": 1.17, "spin_orbit_coupling_included": true, "bare_ionisation_energy_eV": 5.45, "bare_electron_affinity_eV": 4.15}, "film": {"formula": "Ta", "space_group": "Im-3m", "lattice_lengths_A": [3.294, 3.294, 3.294], "face": "(110)", "cells_in_the_ending": 1, "outer_planes_before_relaxing": "Ta, Ta at 2.3 Å", "note": "The lattice lengths are the unstrained crystal's, and the bare levels the strained film's.", "bare_work_function_eV": 4.98}, "fit": "4 cells of Ta(110) on 1 of CdTe(110), with [1-10] along [1-10], in 30.1 Å² and 40 atoms; the film is strained by −0.9% and −0.9% in the plane and +1.1% along its normal", "values": {"electron_barrier_eV": -0.27, "hole_barrier_eV": 1.56, "work_of_separation_J_per_m2": 1.97, "shortest_distance_across_A": 2.78, "interface_dipole_eV": 1.09}, "standard_errors": {"electron_barrier_eV": 0.27, "hole_barrier_eV": 0.27, "interface_dipole_eV": 0.27}, "definitions": {"electron_barrier_eV": "The substrate's conduction edge less the Fermi level.", "hole_barrier_eV": "The Fermi level less the substrate's valence edge.", "work_of_separation_J_per_m2": "The energy to part the interface into two relaxed slabs, with the film still strained.", "shortest_distance_across_A": "The shortest distance between an atom of the substrate and one of the film.", "interface_dipole_eV": "How far joining raises the film's levels against the substrate's, from where a common vacuum level puts them.", "standard_errors": "Rough allowances for tied endings, a field in a slab, charge in r²SCAN's bands or a semimetal's gap on the k-mesh. They aren't statistical, and leave out the method's own error."}, "search": ["the learned potential PET-MAD, with D3's dispersion, relaxed 32 placings, and has a work of separation of 1.91 J/m² for this one", "CdTe ends, before relaxing and in one cell of its face, in CdTe, CdTe at 2.3 Å"], "other_endings": [], "bonding": "shortest distance across 2.78 Å (Ta–Cd, the film's atom first); contacts within 1.17 times their covalent radii and 0.7 Å of both atoms' shortest: Ta–Cd 13.3 per nm² at 2.78–3.27 Å, Ta–Te 13.3 per nm² at 2.78–3.16 Å", "structure": {"cell_A": [[4.615, 0.0, 0.0], [0.0, 6.527, 0.0], [0.0, 0.0, 46.08]], "symbols": "Cd Te Cd Te Cd Te Cd Te Cd Te Cd Te Cd Te Cd Te Cd Te Cd Te Ta Ta Ta Ta Ta Ta Ta Ta Ta Ta Ta Ta Ta Ta Ta Ta Ta Ta Ta Ta", "substrate_atoms": 20, "positions_from_the_learned_potential_A": [[2.3, 3.73, 7.48], [4.61, 5.04, 6.67], [4.61, 6.46, 9.09], [2.3, 1.58, 9.22], [2.31, 3.26, 11.48], [0.0, 4.9, 11.48], [0.0, 6.53, 13.79], [2.31, 1.63, 13.79], [2.31, 3.26, 16.1], [0.0, 4.9, 16.1], [0.0, 0.0, 18.41], [2.31, 1.63, 18.41], [2.31, 3.26, 20.72], [0.0, 4.9, 20.72], [0.0, 0.0, 23.02], [2.31, 1.63, 23.02], [2.31, 3.28, 25.26], [4.61, 4.9, 25.34], [0.01, 6.1, 27.81], [2.29, 1.87, 27.84], [2.27, 0.06, 39.41], [2.27, 1.69, 37.17], [2.27, 0.06, 34.79], [2.27, 1.68, 32.36], [2.27, 6.5, 30.05], [4.58, 1.69, 39.41], [4.58, 3.33, 37.17], [4.57, 1.69, 34.79], [4.57, 3.27, 32.44], [4.58, 1.72, 29.99], [2.27, 3.32, 39.41], [2.27, 4.96, 37.17], [2.27, 3.33, 34.79], [2.27, 4.98, 32.47], [2.27, 3.42, 30.13], [4.58, 4.96, 39.41], [4.58, 0.06, 37.17], [4.57, 4.96, 34.79], [4.57, 0.11, 32.4], [4.58, 4.91, 30.32]], "relaxed_positions_A": [[2.3, 3.73, 7.48], [4.61, 5.04, 6.67], [4.61, 6.46, 9.09], [2.3, 1.58, 9.22], [2.31, 3.26, 11.48], [0.0, 4.9, 11.48], [0.0, 6.53, 13.79], [2.31, 1.63, 13.79], [2.31, 3.26, 16.1], [0.0, 4.9, 16.1], [0.0, 0.0, 18.41], [2.31, 1.63, 18.41], [2.31, 3.26, 20.72], [0.0, 4.9, 20.72], [0.0, 0.0, 23.02], [2.31, 1.63, 23.02], [2.3, 3.28, 25.31], [4.61, 4.89, 25.3], [-0.0, 6.13, 27.8], [2.29, 1.84, 27.82], [2.29, 0.05, 39.37], [2.28, 1.68, 37.14], [2.28, 0.05, 34.75], [2.28, 1.67, 32.38], [2.28, 6.49, 30.07], [4.59, 1.68, 39.37], [4.59, 3.31, 37.14], [4.59, 1.68, 34.75], [4.59, 3.27, 32.45], [4.59, 1.71, 29.97], [2.29, 3.31, 39.37], [2.28, 4.94, 37.14], [2.28, 3.31, 34.75], [2.28, 4.95, 32.48], [2.28, 3.41, 30.12], [4.59, 4.94, 39.37], [4.59, 0.05, 37.14], [4.59, 4.94, 34.75], [4.59, 0.08, 32.41], [4.59, 4.91, 30.29]], "largest_force_eV_per_A": 0.047}, "notes_on_the_results": {"warnings": ["The Fermi level has reached r²SCAN's own conduction band, whose carriers hold it back, so the barriers are less sure. The edges are read just behind the relaxed atoms.", "A negative barrier's size isn't reliable, since the edges were corrected after the charge had settled, and the k-mesh misses the band's extremum. It means that there is little or no barrier, and that the other is about the gap."]}, "run_times": ["structure search with the learned potential PET-MAD and D3 (40 atoms): 63 s on 16 vCPUs (Intel Xeon).", "r²SCAN+rVV10 potentials and edges of a bulk crystal in our DFT code (2 atoms): 4 s on 16 vCPUs (AMD EPYC).", "HSE06 band edges of a bulk crystal in our DFT code (2 atoms): 9 s on 16 vCPUs (AMD EPYC).", "r²SCAN+rVV10 relaxation of a slab in our DFT code, 3 runs (20 to 40 atoms): 23 to 228 s each on 16 vCPUs (Intel Xeon).", "r²SCAN+rVV10 single point of a slab in our DFT code, 3 runs (20 to 40 atoms): 25 to 124 s each on 16 vCPUs (Intel Xeon)."]}